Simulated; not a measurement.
{"series": "Reactions with SiCl(CH3)3 in the gas: exchange of ligands, by its Si–Cl, at a precursor's CH3", "what_changes": "the precursor, which may be a fragment of one or the product of its earlier exchanges, and may never have been made", "about": "These values are gathered from the members' own records, and the series may have further members that aren't given here. A pair of members is compared in the methods that have both. The methods disagree on it if two put it in opposite orders, each by more than any stated margin, and it's otherwise too close to tell if one is within that margin. Signs are counted likewise. A percentage is null where the mean size is within the margin. Agreement between methods doesn't show that they're right.", "quantities": [{"quantity": "the reaction's enthalpy at 298 K, in kJ/mol", "methods_and_checks": ["Single points in def2-TZVPD in PySCF, on ωB97X-D3(BJ) structures (or in a few cases ωB97X-V's) that the learned potential OrbMol-v2 proposed, with harmonic thermal terms. Each is one reaction of free molecules in the gas, which was listed by rule, and the pair may react faster in another way. Against measurements on small molecules, ωB97M-V missed three of our five marks. Its reaction enthalpies are off by 7 kJ/mol on average (8%) in 27 cases with no transition metal, which passed, and by 20 (24%) in 14 with one, which missed. Its 16 rates of abstraction are off threefold on average, which passed. Its 12 other rates are off twentyfold, and their changes between like cases by 106%, which missed. The worst are its only two of transition metals: Ti(NMe2)4 with NH3 is ten million times too slow, for no known reason, and Fe(CO)4 with H2, which changes spin, 20,000 times too fast. Its 20 activation energies are off by 7 kJ/mol (42%), which missed. In that order CCSD(T), which lacks that Ti case, is off by 6%, 16%, elevenfold, eightfold and 21%. Four more cases have no calculated rate. Nearly all the rates are of silanes and germanes, and none is of Mo, W, Ru, Rh or Ir, nor of an exchange between centres, a silylation, an addition to an oxo or a transfer of O."], "members": [{"member": "Al(CH3)2Cl + SiCl(CH3)3 → Al(CH3)Cl2 + Si(CH3)4", "ωB97M-V": -41.8, "PW6B95-D3(BJ)": -42.1, "PBE0-D3(BJ)": -42.0, "r²SCAN-D4": -43.8}, {"member": "Al(CH3CH(CH3)O)(CH3)2 + SiCl(CH3)3 → Al(CH3CH(CH3)O)(CH3)Cl + Si(CH3)4", "ωB97M-V": -53.0, "PW6B95-D3(BJ)": -54.3, "PBE0-D3(BJ)": -53.5, "r²SCAN-D4": -54.3}, {"member": "AlH(CH3)2 + SiCl(CH3)3 → AlH(CH3)Cl + Si(CH3)4", "ωB97M-V": -55.0, "PW6B95-D3(BJ)": -55.1, "PBE0-D3(BJ)": -55.0, "r²SCAN-D4": -56.4}, {"member": "B(CH3)3 + SiCl(CH3)3 → BCl(CH3)2 + Si(CH3)4", "ωB97M-V": 17.0, "PW6B95-D3(BJ)": 15.9, "PBE0-D3(BJ)": 15.6, "r²SCAN-D4": 16.0}, {"member": "Ga(CH3)3 + SiCl(CH3)3 → Ga(CH3)2Cl + Si(CH3)4", "ωB97M-V": -37.1, "PW6B95-D3(BJ)": -39.1, "PBE0-D3(BJ)": -39.0, "r²SCAN-D4": -39.7}, {"member": "In(CH3)3 + SiCl(CH3)3 → In(CH3)2Cl + Si(CH3)4", "ωB97M-V": -48.7, "PW6B95-D3(BJ)": -51.7, "PBE0-D3(BJ)": -51.5, "r²SCAN-D4": -54.0}, {"member": "Pt(CH3)2(CO)2 + SiCl(CH3)3 → Pt(CH3)Cl(CO)2 + Si(CH3)4", "ωB97M-V": 13.3, "PW6B95-D3(BJ)": 11.4, "PBE0-D3(BJ)": 12.3, "r²SCAN-D4": 11.8}, {"member": "Si(CH3)3(N(CH3)2) + SiCl(CH3)3 → SiCl(CH3)2(N(CH3)2) + Si(CH3)4", "ωB97M-V": -8.6, "PW6B95-D3(BJ)": -8.9, "PBE0-D3(BJ)": -8.7, "r²SCAN-D4": -8.7}, {"member": "SiCl(CH3)3 + SiCl(CH3)3 → SiCl2(CH3)2 + Si(CH3)4", "note": "Its own record has doubts.", "ωB97M-V": 14.3, "PW6B95-D3(BJ)": 14.1, "PBE0-D3(BJ)": 14.3, "r²SCAN-D4": 14.0}, {"member": "SiH(CH3)3 + SiCl(CH3)3 → SiHCl(CH3)2 + Si(CH3)4", "ωB97M-V": 6.2, "PW6B95-D3(BJ)": 6.3, "PBE0-D3(BJ)": 6.4, "r²SCAN-D4": 6.4}, {"member": "Sn(CH3)4 + SiCl(CH3)3 → Sn(CH3)3Cl + Si(CH3)4", "ωB97M-V": -15.8, "PW6B95-D3(BJ)": -18.0, "PBE0-D3(BJ)": -17.5, "r²SCAN-D4": -19.0}, {"member": "Ta(CH3)3Cl2 + SiCl(CH3)3 → Ta(CH3)2Cl3 + Si(CH3)4", "ωB97M-V": -39.1, "PW6B95-D3(BJ)": -43.0, "PBE0-D3(BJ)": -42.0, "r²SCAN-D4": -43.5}], "agreement": {"margin": 4.0, "all methods": {"on_each_member's_sign": {"agree": 12, "disagree": 0}, "on_each_pair's_order": {"agree": 57, "disagree": 0, "too_close_to_tell": 9}}, "PW6B95-D3(BJ) against ωB97M-V": {"on_each_member's_sign": {"agree": 12, "disagree": 0}, "on_each_pair's_order": {"agree": 57, "disagree": 0, "too_close_to_tell": 9}, "mean_difference": -1.35, "mean_absolute_difference_as_percent_of_the_mean_size": 4.7, "mean_absolute_difference_in_changes_between_members_as_percent_of_their_mean_size": 4.5}, "PBE0-D3(BJ) against ωB97M-V": {"on_each_member's_sign": {"agree": 12, "disagree": 0}, "on_each_pair's_order": {"agree": 57, "disagree": 0, "too_close_to_tell": 9}, "mean_difference": -1.02, "mean_absolute_difference_as_percent_of_the_mean_size": 3.6, "mean_absolute_difference_in_changes_between_members_as_percent_of_their_mean_size": 3.9}, "r²SCAN-D4 against ωB97M-V": {"on_each_member's_sign": {"agree": 12, "disagree": 0}, "on_each_pair's_order": {"agree": 58, "disagree": 0, "too_close_to_tell": 8}, "mean_difference": -1.91, "mean_absolute_difference_as_percent_of_the_mean_size": 6.7, "mean_absolute_difference_in_changes_between_members_as_percent_of_their_mean_size": 5.9}}}, {"quantity": "the enthalpy of the fastest path's highest saddle over the free reactants at 298 K, in kJ/mol", "methods_and_checks": ["Single points in def2-TZVPD in PySCF, on ωB97X-D3(BJ) structures (or in a few cases ωB97X-V's) that the learned potential OrbMol-v2 proposed, with harmonic thermal terms. Each is one reaction of free molecules in the gas, which was listed by rule, and the pair may react faster in another way. Against measurements on small molecules, ωB97M-V missed three of our five marks. Its reaction enthalpies are off by 7 kJ/mol on average (8%) in 27 cases with no transition metal, which passed, and by 20 (24%) in 14 with one, which missed. Its 16 rates of abstraction are off threefold on average, which passed. Its 12 other rates are off twentyfold, and their changes between like cases by 106%, which missed. The worst are its only two of transition metals: Ti(NMe2)4 with NH3 is ten million times too slow, for no known reason, and Fe(CO)4 with H2, which changes spin, 20,000 times too fast. Its 20 activation energies are off by 7 kJ/mol (42%), which missed. In that order CCSD(T), which lacks that Ti case, is off by 6%, 16%, elevenfold, eightfold and 21%. Four more cases have no calculated rate. Nearly all the rates are of silanes and germanes, and none is of Mo, W, Ru, Rh or Ir, nor of an exchange between centres, a silylation, an addition to an oxo or a transfer of O."], "members": [{"member": "Al(CH3)2Cl + SiCl(CH3)3 → Al(CH3)Cl2 + Si(CH3)4", "ωB97M-V": 79.6, "PW6B95-D3(BJ)": 72.6, "PBE0-D3(BJ)": 76.5, "r²SCAN-D4": 77.9}, {"member": "Al(CH3CH(CH3)O)(CH3)2 + SiCl(CH3)3 → Al(CH3CH(CH3)O)(CH3)Cl + Si(CH3)4", "ωB97M-V": 80.0, "PW6B95-D3(BJ)": 72.3, "PBE0-D3(BJ)": 78.7, "r²SCAN-D4": 78.7}, {"member": "AlH(CH3)2 + SiCl(CH3)3 → AlH(CH3)Cl + Si(CH3)4", "ωB97M-V": 81.6, "PW6B95-D3(BJ)": 72.8, "PBE0-D3(BJ)": 76.7, "r²SCAN-D4": 77.1}, {"member": "B(CH3)3 + SiCl(CH3)3 → BCl(CH3)2 + Si(CH3)4", "ωB97M-V": 178.7, "PW6B95-D3(BJ)": 175.6, "PBE0-D3(BJ)": 171.8, "r²SCAN-D4": 177.9}, {"member": "Ga(CH3)3 + SiCl(CH3)3 → Ga(CH3)2Cl + Si(CH3)4", "ωB97M-V": 123.6, "PW6B95-D3(BJ)": 119.3, "PBE0-D3(BJ)": 121.1, "r²SCAN-D4": 119.3}, {"member": "In(CH3)3 + SiCl(CH3)3 → In(CH3)2Cl + Si(CH3)4", "ωB97M-V": 120.3, "PW6B95-D3(BJ)": 116.6, "PBE0-D3(BJ)": 120.0, "r²SCAN-D4": 118.0}, {"member": "Pt(CH3)2(CO)2 + SiCl(CH3)3 → Pt(CH3)Cl(CO)2 + Si(CH3)4", "ωB97M-V": 199.3, "PW6B95-D3(BJ)": 197.4, "PBE0-D3(BJ)": 196.4, "r²SCAN-D4": 200.9}, {"member": "Si(CH3)3(N(CH3)2) + SiCl(CH3)3 → SiCl(CH3)2(N(CH3)2) + Si(CH3)4", "ωB97M-V": 213.9, "PW6B95-D3(BJ)": 211.2, "PBE0-D3(BJ)": 206.6, "r²SCAN-D4": 209.5}, {"member": "SiCl(CH3)3 + SiCl(CH3)3 → SiCl2(CH3)2 + Si(CH3)4", "note": "Its own record has doubts.", "ωB97M-V": 224.0, "PW6B95-D3(BJ)": 222.2, "PBE0-D3(BJ)": 216.2, "r²SCAN-D4": 219.4}, {"member": "SiH(CH3)3 + SiCl(CH3)3 → SiHCl(CH3)2 + Si(CH3)4", "ωB97M-V": 222.0, "PW6B95-D3(BJ)": 220.3, "PBE0-D3(BJ)": 214.3, "r²SCAN-D4": 217.3}, {"member": "Sn(CH3)4 + SiCl(CH3)3 → Sn(CH3)3Cl + Si(CH3)4", "ωB97M-V": 196.6, "PW6B95-D3(BJ)": 191.3, "PBE0-D3(BJ)": 192.9, "r²SCAN-D4": 195.1}, {"member": "Ta(CH3)3Cl2 + SiCl(CH3)3 → Ta(CH3)2Cl3 + Si(CH3)4", "ωB97M-V": 158.2, "PW6B95-D3(BJ)": 151.1, "PBE0-D3(BJ)": 159.5, "r²SCAN-D4": 166.7}], "agreement": {"margin": 4.0, "all methods": {"on_each_member's_sign": {"agree": 12, "disagree": 0}, "on_each_pair's_order": {"agree": 60, "disagree": 0, "too_close_to_tell": 6}}, "PW6B95-D3(BJ) against ωB97M-V": {"on_each_member's_sign": {"agree": 12, "disagree": 0}, "on_each_pair's_order": {"agree": 60, "disagree": 0, "too_close_to_tell": 6}, "mean_difference": -4.59, "mean_absolute_difference_as_percent_of_the_mean_size": 2.9, "mean_absolute_difference_in_changes_between_members_as_percent_of_their_mean_size": 4.4}, "PBE0-D3(BJ) against ωB97M-V": {"on_each_member's_sign": {"agree": 12, "disagree": 0}, "on_each_pair's_order": {"agree": 60, "disagree": 0, "too_close_to_tell": 6}, "mean_difference": -3.92, "mean_absolute_difference_as_percent_of_the_mean_size": 2.6, "mean_absolute_difference_in_changes_between_members_as_percent_of_their_mean_size": 5.4}, "r²SCAN-D4 against ωB97M-V": {"on_each_member's_sign": {"agree": 12, "disagree": 0}, "on_each_pair's_order": {"agree": 60, "disagree": 0, "too_close_to_tell": 6}, "mean_difference": -1.67, "mean_absolute_difference_as_percent_of_the_mean_size": 2.1, "mean_absolute_difference_in_changes_between_members_as_percent_of_their_mean_size": 5.7}}}]}